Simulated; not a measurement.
{"material": "Cmcm InPO₄(011) on Fm-3m LiBr(100)", "family": "junctions of semiconductors and insulators", "design": {"substrate": "LiBr", "film": "InPO4", "fit": 1}, "method": "One abrupt interface between two stoichiometric slabs in vacuum, at 0 K, with the film strained to the substrate. Indices are on the axes of each space group's standard setting. Each crystal was relaxed beforehand in r²SCAN+rVV10 in VASP. The learned potential PET-MAD ranked its faces and endings, and with D3 chose the arrangement, and but for magnetic metals and some other magnets set the film's thinning and inner displacements and each slab's far face, which DFT holds as they are. r²SCAN+rVV10 in our DFT code (PAW, 480 eV, dipole correction) relaxed up to 6 Å on each side of the interface, and the same atoms of each slab alone, for up to three pairs of endings. The values are those of the pair with the highest work of separation less the cost of its two cuts, which is the potential's less what the bare slabs gain in DFT. Band edges are those of the unstrained bulk crystals in HSE06, plus any spin–orbit shift from r²SCAN in VASP, lined up by the atoms' potentials in each slab's middle, and followed to the interface along any field there.", "check_against_measurements": {"summary": "The valence offsets were compared with published measurements on 103 pairs, whatever face was measured, and the conduction offsets on 40, many of them derived from measured gaps. They were 0.91 and 0.93 eV off (root mean square). Half of the valence offsets were within 0.38 eV, but 19 missed by over 1 eV, and the worst by 3.9 eV. Sorted afterwards, those with a face that is said to be made neutral by a partly filled plane, or with a warning of a field, did no better than predicting no change, and those with a gap of over 6 eV were about 1.2 eV off. The work and the dipole are unchecked. About a fifth of the library was added after this comparison: most of its magnets, ordered alloys and semimetals, every crystal of over 24 atoms, and those with Pr, Nd or a noble gas.", "properties": {"valence offset": {"bar": "missed, with a mean error in a change of 0.92 eV, against a bar of 0.35 and 1.76 for predicting no change", "least_change_taken_as_resolved": "0.95 eV"}, "conduction offset": {"bar": "missed, with a mean error in a change of 0.70 eV, against a bar of 0.35 and 1.42 for predicting no change", "least_change_taken_as_resolved": "0.95 eV"}}}, "known_limit": "Our DFT code often warns that a k-mesh, which is shifted off Γ, lacks the crystal's symmetry. For 107 bulk crystals with that warning, the HSE06 gaps were within 0.1 eV of VASP's. Its effect on the slabs is untested.", "warnings": ["Nothing tests how far the two crystals would react in time, or whether this interface could be grown. Other faces, endings or oxygen contents can give very different values."], "caution": "Some of these results are doubtful; see the notes after them.", "substrate": {"formula": "LiBr", "space_group": "Fm-3m", "lattice_lengths_A": [5.442, 5.442, 5.442], "face": "(100)", "cells_in_the_ending": 1, "outer_planes_before_relaxing": "LiBr, LiBr at 2.7 Å", "on_the_relaxed_bare_face": "each element's outermost atom lies at a depth of 0.0 Å for Br and 0.2 Å for Li", "hse06_gap_eV": 6.13, "r2scan_rvv10_gap_without_spin_orbit_coupling_eV": 5.91, "spin_orbit_coupling_included": true, "bare_ionisation_energy_eV": 7.12, "bare_electron_affinity_eV": 0.99}, "film": {"formula": "InPO4", "space_group": "Cmcm", "lattice_lengths_A": [5.329, 7.944, 6.783], "face": "(011)", "cells_in_the_ending": 1, "outer_planes_before_relaxing": "O₄, P at 0.6 Å, In₂ at 1.1 Å, P at 1.7 Å", "on_the_relaxed_bare_face": "each element's outermost atom lies at a depth of 0.0 Å for O, 0.9 Å for P and 1.4 Å for In", "note": "The lattice lengths are the unstrained crystal's, and the bare levels the strained film's.", "hse06_gap_eV": 4.53, "r2scan_rvv10_gap_without_spin_orbit_coupling_eV": 3.34, "spin_orbit_coupling_included": true, "bare_ionisation_energy_eV": 9.08, "bare_electron_affinity_eV": 4.56}, "fit": "1 cell of InPO₄(011) on 4 of LiBr(100), with [100] along [001], in 59.2 Å² and 140 atoms; the film is strained by +4.2% and +2.1% in the plane and −2.0% along its normal", "values": {"valence_offset_eV": -1.45, "conduction_offset_eV": -3.06, "work_of_separation_J_per_m2": 0.69, "shortest_distance_across_A": 1.83, "interface_dipole_eV": 0.51, "alignment": "staggered (type II), with the lower conduction edge in InPO₄ and the higher valence edge in LiBr"}, "standard_errors": {}, "definitions": {"valence_offset_eV": "The film's valence edge less the substrate's.", "conduction_offset_eV": "The film's conduction edge less the substrate's.", "work_of_separation_J_per_m2": "The energy to part the interface into two relaxed slabs, with the film still strained.", "shortest_distance_across_A": "The shortest distance between an atom of the substrate and one of the film.", "interface_dipole_eV": "How far joining raises the film's levels against the substrate's, from where a common vacuum level puts them."}, "search": ["the learned potential PET-MAD, with D3's dispersion, relaxed 32 placings, and has a work of separation of 0.75 J/m² for this one", "LiBr ends, before relaxing and in one cell of its face, in LiBr, LiBr at 2.7 Å", "InPO₄ ends, before relaxing and in one cell of its face, in O₄, P at 0.6 Å, In₂ at 1.1 Å, P at 1.7 Å"], "other_endings": [], "bonding": "shortest distance across 1.83 Å (O–Li, the film's atom first); contacts within 1.17 times their covalent radii and 0.7 Å of both atoms' shortest: O–Li 6.8 per nm² at 1.83–2.16 Å, In–Br 3.4 per nm² at 2.59–2.69 Å", "structure": {"cell_A": [[3.848, 3.848, 0.0], [-7.696, 7.696, 0.0], [0.0, 0.0, 50.4]], "symbols": "Li Br Li Br Li Br Li Br Li Br Li Br Li Br Li Br Li Br Li Br Li Br Li Br Li Br Li Br Li Br Li Br Li Br Li Br Li Br Li Br Li Br Li Br Li Br Li Br Li Br Li Br Li Br Li Br O O O O P In In P O O O O O O O O P In In P O O O O O O O O P In In P O O O O O O O O P In In P O O O O O O O O P In In P O O O O O O O O P In In P O O O O O O O O P In In P O O O O", "substrate_atoms": 56, "positions_from_the_learned_potential_A": [[-3.85, 7.7, 7.27], [-1.92, 5.77, 7.03], [-1.91, 5.78, 9.75], [-3.85, 7.69, 9.83], [-3.85, 3.85, 12.51], [-1.92, 5.77, 12.51], [-1.92, 5.77, 15.24], [-3.85, 3.85, 15.24], [-3.85, 3.85, 17.96], [-1.92, 5.77, 17.96], [-1.91, 5.76, 20.54], [0.07, 7.62, 21.07], [-0.16, 7.83, 23.59], [-2.33, 6.14, 24.47], [-7.69, 7.7, 7.27], [-1.92, 9.62, 7.03], [-5.76, 5.78, 9.75], [-3.85, 11.54, 9.83], [-3.85, 7.7, 12.51], [-5.77, 5.77, 12.51], [-5.77, 5.77, 15.24], [-3.85, 7.7, 15.24], [-3.85, 7.7, 17.96], [-5.77, 5.77, 17.96], [-2.04, 9.72, 20.92], [-3.74, 7.59, 20.69], [-4.22, 7.93, 23.87], [-2.0, 9.66, 23.62], [0.0, 3.85, 7.27], [-5.77, 9.62, 7.03], [-5.76, 9.63, 9.75], [0.0, 3.84, 9.83], [0.0, 0.0, 12.51], [1.92, 1.92, 12.51], [1.92, 1.92, 15.24], [0.0, 0.0, 15.24], [0.0, 0.0, 17.96], [1.92, 1.92, 17.96], [1.87, 1.98, 20.54], [-0.0, 0.03, 20.54], [-3.93, 11.26, 24.31], [1.95, 1.97, 22.96], [-3.85, 3.85, 7.27], [1.93, 5.77, 7.03], [-1.91, 1.93, 9.75], [0.0, 7.69, 9.83], [0.0, 3.85, 12.51], [-1.92, 1.92, 12.51], [1.92, 5.77, 15.24], [0.0, 3.85, 15.24], [0.0, 3.85, 17.96], [1.92, 5.77, 17.96], [1.99, 5.7, 20.58], [-0.07, 3.92, 20.65], [0.5, 3.0, 24.69], [1.89, 5.73, 24.39], [-1.18, 6.72, 43.09], [-2.97, 4.93, 43.08], [-3.63, 7.39, 42.99], [0.1, 3.66, 43.37], [-2.56, 6.31, 42.55], [0.66, 6.94, 42.13], [-4.86, 8.63, 41.91], [0.33, 3.43, 41.93], [-2.49, 6.24, 41.01], [1.42, 2.34, 41.57], [-1.02, 2.92, 41.2], [0.84, 4.78, 41.21], [-5.35, 7.07, 40.56], [-3.3, 9.11, 40.56], [3.77, 3.84, 40.48], [-0.19, 7.8, 40.45], [-2.91, 10.52, 40.0], [-3.33, 7.09, 39.42], [2.38, 5.23, 39.64], [0.03, 7.58, 38.97], [-2.75, 10.36, 38.5], [1.07, 6.54, 38.63], [-1.36, 7.17, 38.35], [-3.4, 5.12, 38.36], [1.99, 3.59, 38.11], [0.17, 1.76, 38.11], [-0.44, 4.2, 37.92], [-4.33, 8.1, 37.94], [0.59, 3.17, 37.51], [-3.7, 11.31, 36.97], [-1.78, 5.54, 36.97], [-4.15, 7.91, 36.44], [0.77, 2.98, 36.01], [-3.13, 6.87, 36.02], [-5.56, 7.49, 35.86], [-3.75, 9.32, 35.86], [-2.16, 3.89, 35.55], [-0.11, 5.91, 35.56], [-0.74, 8.35, 35.4], [3.06, 4.55, 35.41], [0.29, 7.32, 34.98], [-0.16, 3.92, 34.44], [-2.08, 9.69, 34.44], [3.24, 4.37, 33.91], [0.47, 7.13, 33.48], [-3.43, 11.02, 33.49], [1.84, 3.95, 33.33], [-0.2, 1.93, 33.33], [-2.46, 8.04, 33.02], [-4.26, 6.21, 33.03], [-4.89, 8.65, 32.87], [-1.09, 4.85, 32.88], [-3.86, 7.62, 32.45], [-0.46, 8.07, 31.92], [1.46, 2.3, 31.92], [-0.91, 4.67, 31.38], [-3.67, 7.43, 30.95], [0.12, 3.64, 30.95], [-2.32, 4.26, 30.8], [-0.5, 6.08, 30.8], [-6.62, 8.34, 30.49], [-4.58, 10.37, 30.49], [2.49, 5.11, 30.4], [-1.38, 8.98, 30.31], [3.51, 4.09, 29.92], [-4.63, 8.39, 29.43], [1.17, 6.44, 29.41], [-1.2, 8.8, 28.81], [3.64, 3.96, 28.42], [-0.18, 7.78, 28.37], [-2.61, 8.4, 28.22], [-4.64, 6.37, 28.23], [0.75, 4.85, 27.97], [-1.09, 3.01, 27.96], [-1.67, 5.43, 27.66], [-5.53, 9.27, 27.88], [-0.61, 4.37, 27.31], [2.69, 4.9, 26.81], [-3.04, 6.8, 26.86], [-5.47, 9.22, 26.36], [-0.34, 4.11, 25.87], [-4.44, 8.17, 25.85], [0.8, 1.2, 25.81], [2.61, 2.93, 25.84]], "relaxed_positions_A": [[-3.85, 7.7, 7.27], [-1.92, 5.77, 7.03], [-1.91, 5.78, 9.75], [-3.85, 7.69, 9.83], [-3.85, 3.85, 12.51], [-1.92, 5.77, 12.51], [-1.92, 5.77, 15.24], [-3.85, 3.85, 15.24], [-3.85, 3.85, 17.96], [-1.92, 5.77, 17.96], [-1.91, 5.75, 20.53], [0.07, 7.62, 21.08], [-0.15, 7.81, 23.6], [-2.32, 6.12, 24.48], [-7.69, 7.7, 7.27], [-1.92, 9.62, 7.03], [-5.76, 5.78, 9.75], [-3.85, 11.54, 9.83], [-3.85, 7.7, 12.51], [-5.77, 5.77, 12.51], [-5.77, 5.77, 15.24], [-3.85, 7.7, 15.24], [-3.85, 7.7, 17.96], [-5.77, 5.77, 17.96], [-2.03, 9.71, 20.91], [-3.74, 7.58, 20.74], [-4.22, 7.93, 23.87], [-2.0, 9.65, 23.68], [0.0, 3.85, 7.27], [-5.77, 9.62, 7.03], [-5.76, 9.63, 9.75], [0.0, 3.84, 9.83], [0.0, 0.0, 12.51], [1.92, 1.92, 12.51], [1.92, 1.92, 15.24], [0.0, 0.0, 15.24], [0.0, 0.0, 17.96], [1.92, 1.92, 17.96], [1.88, 1.98, 20.54], [0.0, 0.02, 20.56], [-3.92, 11.23, 24.32], [1.95, 1.97, 22.98], [-3.85, 3.85, 7.27], [1.93, 5.77, 7.03], [-1.91, 1.93, 9.75], [0.0, 7.69, 9.83], [0.0, 3.85, 12.51], [-1.92, 1.92, 12.51], [1.92, 5.77, 15.24], [0.0, 3.85, 15.24], [0.0, 3.85, 17.96], [1.92, 5.77, 17.96], [1.99, 5.7, 20.58], [-0.07, 3.92, 20.67], [0.52, 3.02, 24.7], [1.86, 5.76, 24.4], [-1.19, 6.71, 43.09], [-2.97, 4.93, 43.08], [-3.64, 7.39, 42.99], [0.1, 3.66, 43.37], [-2.56, 6.31, 42.55], [0.65, 6.94, 42.13], [-4.86, 8.63, 41.91], [0.33, 3.43, 41.93], [-2.49, 6.24, 41.01], [1.42, 2.33, 41.57], [-1.02, 2.92, 41.2], [0.83, 4.78, 41.21], [-5.35, 7.07, 40.56], [-3.31, 9.11, 40.56], [3.76, 3.84, 40.48], [-0.19, 7.79, 40.45], [-2.92, 10.52, 40.0], [-3.34, 7.09, 39.42], [2.38, 5.23, 39.64], [0.03, 7.58, 38.97], [-2.75, 10.36, 38.5], [1.07, 6.53, 38.63], [-1.36, 7.16, 38.35], [-3.41, 5.12, 38.36], [1.99, 3.59, 38.11], [0.16, 1.76, 38.11], [-0.44, 4.2, 37.92], [-4.33, 8.09, 37.94], [0.59, 3.17, 37.51], [-3.71, 11.31, 36.97], [-1.78, 5.54, 36.97], [-4.16, 7.91, 36.44], [0.77, 2.98, 36.01], [-3.13, 6.87, 36.02], [-5.56, 7.49, 35.86], [-3.75, 9.32, 35.86], [-2.16, 3.89, 35.55], [-0.12, 5.91, 35.56], [-0.74, 8.35, 35.4], [3.06, 4.55, 35.41], [0.29, 7.32, 34.98], [-0.16, 3.92, 34.44], [-2.08, 9.69, 34.44], [3.24, 4.36, 33.91], [0.47, 7.13, 33.48], [-3.43, 11.02, 33.49], [1.84, 3.94, 33.34], [-0.2, 1.93, 33.33], [-2.46, 8.04, 33.02], [-4.27, 6.21, 33.03], [-4.89, 8.65, 32.87], [-1.09, 4.85, 32.88], [-3.86, 7.62, 32.45], [-0.46, 8.06, 31.92], [1.46, 2.29, 31.92], [-0.91, 4.67, 31.38], [-3.68, 7.43, 30.95], [0.12, 3.64, 30.96], [-2.32, 4.26, 30.81], [-0.51, 6.08, 30.8], [-6.62, 8.34, 30.5], [-4.59, 10.38, 30.5], [2.49, 5.12, 30.41], [-1.38, 8.98, 30.32], [3.5, 4.1, 29.92], [-4.63, 8.39, 29.43], [1.16, 6.44, 29.41], [-1.2, 8.81, 28.82], [3.63, 3.96, 28.42], [-0.18, 7.78, 28.38], [-2.62, 8.41, 28.24], [-4.65, 6.37, 28.24], [0.74, 4.85, 27.99], [-1.1, 3.01, 27.98], [-1.68, 5.43, 27.66], [-5.55, 9.28, 27.9], [-0.62, 4.38, 27.31], [2.69, 4.91, 26.81], [-3.05, 6.8, 26.87], [-5.48, 9.23, 26.38], [-0.34, 4.11, 25.88], [-4.45, 8.18, 25.88], [0.8, 1.2, 25.83], [2.6, 2.94, 25.86]], "largest_force_eV_per_A": 0.058}, "notes_on_the_results": {"warnings": ["The joined cell has rearranged, moving an atom of Li in LiBr by 1.6 Å, and another search could end elsewhere.", "Alone, the slab of InPO₄ has rearranged, moving an atom of In by 1.5 Å. Its bare levels are that slab's, and the work is measured against it."]}, "run_times": ["structure search with the learned potential PET-MAD and D3 (140 atoms): 509 s on 16 vCPUs (AMD EPYC).", "r²SCAN+rVV10 potentials and edges of a bulk crystal in our DFT code, 2 runs (2 to 12 atoms): 5 to 8 s each on 16 vCPUs (AMD EPYC).", "HSE06 band edges of a bulk crystal in our DFT code, 2 runs (2 to 12 atoms): 5 to 18 s each on 16 vCPUs (AMD EPYC).", "r²SCAN+rVV10 relaxation of a slab in our DFT code, 3 runs (56 to 140 atoms): 45 to 359 s each on 16 vCPUs (Intel Xeon).", "r²SCAN+rVV10 single point of a slab in our DFT code, 3 runs (56 to 140 atoms): 14 to 131 s each on 16 vCPUs (Intel Xeon)."]}